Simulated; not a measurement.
{"property": "local vibrational modes of a defect", "host": "β-Si₃N₄", "formula": "Si3N4", "defect": "B on a site of Si paired with Ti on a site of Si", "symbol": "B_Si–Ti_Si", "charge": "-1", "space_group_of_the_host": "P6_3/m", "series": ["Local modes of B on a site of Si paired with another defect, in β-Si₃N₄", "Local modes of B_Si–Ti_Si in β-Si₃N₄, by charge", "Local modes of B_Si–Ti_Si(-1) across hosts"], "method": "Every value is calculated by DFT, and not measured, in the plane-wave PAW program VASP 6.6.1, and is in the meta-GGA r²SCAN unless it's under another method's name. The cell has 84 sites, on the lattice of r²SCAN in our DFT code, with one mean-value k-point, a cutoff of 500 eV and the PAW files B_GW, N_GW_new, Si and Ti_sv_GW. Its charge has a uniform background, and its forces no correction for that. Each run began with a rough one in PBEsol, from neutral atoms, whose mismatch in charge can set off a BRMIX warning there. The form and spin that it starts from were the lowest at this charge in HSE06, in a search of many sites, shapes and spins in our DFT code, on an earlier build, in which this charge is stable for some Fermi levels. That leaves out states whose carrier spreads into the host's bands. Such a search misses a lower form in about 4% of cases. r²SCAN relaxed that start, and moved the light atom (B#1) by ±0.02 Å along three axes. The other force constants began as the perfect supercell's in r²SCAN, with guessed springs for new bonds. Those that a local mode needs were then calculated, by further moves along it, until at least 95% of it lay along calculated moves. That analysis is by our own code. To compare methods, the screened hybrid HSE06 and the GGAs PBEsol and RPBE were each set to relax the defect in that cell, and to move it there along the highest of those modes, up to three (only the highest of a degenerate set), allowing for a small change in their shape. All keep that one lattice. Each method's own would change its values. There is no dispersion term, spin–orbit coupling, temperature or zero-point expansion of the lattice.", "lab_check": "For modes of heavier atoms, r²SCAN passed a check against 45 measured lines in semiconductors, with none in an oxide. It found no mode for one. Its harmonic values of the rest were 2.0% off on average and 9% at worst, and its changes between defects in one host were 8% off, with the right sign in 269 of the 270 that were over 3%. HSE06 was about 2% off, and PBEsol and RPBE 3 to 4% too low. Over both H and heavier atoms, 45 isotope shifts were 4.6% off. Most of the measured lines were read in abstracts, reviews and tables, and no mode in a gap of the host's bands was among them.", "known_error": "In 95 defects in oxides, nitrides and other crystals with wide gaps, a cell of about twice this size changed local modes by 0.5% on average and 2.6% at most, but for one that relaxed otherwise. A 2×2×2 k-mesh changed those of about 120 defects by 0.2% on average and 3% at most. Harder PAW files at 950 eV changed 115 defects' modes by 0.5% on average and 7% at most. Moving every atom changed three defects' by at most 0.2%. A mode near a band's edge can count as local in one cell and not in another, and one can be missed if it's weakly localised, above all in a gap, or if it lies mostly on a displaced neighbour. Under 1,000 cm⁻¹ HSE06's values, which come from its forces, are now and then rough. ", "definitions": "A local mode here lies outside the perfect crystal's phonon bands (over 1% above their top, or in a gap and 2.5% clear of them), and has at least 30% of its kinetic energy on the light atoms and their neighbours. The defect's other atoms may have modes of their own, which are given apart, and only where they were calculated and lie over 2% above the bands. The point group is that of the atoms within about 3 Å of the defect, to 0.05 Å. Modes that it makes degenerate are given as one, at their mean, since the cell's shape and its k-points can split them, and can lower the point group too. Wavenumbers are harmonic unless they're called anharmonic, and are for each element's commonest isotope. Whether a mode shows in infrared absorption or Raman scattering isn't calculated. A light atom's force constants and own wavenumbers are with every other atom held, along its three principal axes, and aren't lines of a spectrum. Its quartiles are those of the wavenumbers among which its kinetic energy along that axis is shared once all atoms move. Inside the host's bands these are rough, since they rest mostly on the perfect crystal's force constants, and are no sharp lines. A small v is a vacancy.", "structure_in_r²SCAN": {"shape": "One B lies on a 4-fold site of Si, with 4 N at 1.56 to 1.67 Å. One Ti lies on a 4-fold site of Si, with 4 N at 1.85 to 1.94 Å. Those two atoms are 2.87 Å apart.", "point_group": "Cs", "atoms_Å": {"B#1": "0.000 0.000 0.000", "N#2": "1.311 -0.854 0.002", "N#3": "-0.061 0.858 1.355", "N#4": "-0.061 0.855 -1.358", "N#5": "-1.266 -1.089 -0.002", "Ti#6": "1.027 -2.680 -0.007", "Si#7": "-2.163 -1.549 -1.423", "Si#8": "-2.157 -1.553 1.421"}, "largest_force_left_eV/Å": 0.005}, "electrons_in_r²SCAN": {"net_spin_μB": 0, "least_gap_within_one_spin_at_the_k_point_eV": 3.11, "energies_of_other_net_spins_above_it_unrelaxed_eV": {"2 μB": 3.21}}, "top_of_the_host's_phonon_bands_in_r²SCAN": "1121 cm⁻¹, from the force constants of a perfect cell of 168 sites. Those lack the long-range field of the longest longitudinal optical waves, which may lie higher, or in a gap. Without that field a gap among the optical bands can also close, and a mode in it then isn't listed.", "local_modes": [{"r²SCAN_wavenumber_cm⁻¹": 794, "degeneracy": 1, "lies": "in the gap between the host's phonon bands, from 735 to 854 cm⁻¹", "motion": "It's mostly a motion of other atoms, with under a tenth of its kinetic energy on B#1.", "shares_of_its_kinetic_energy": {"N#5": 0.31, "N#2": 0.13, "Si#7": 0.09, "Si#8": 0.08, "B#1": 0.06, "N#3": 0.04, "N#4": 0.03}, "moves_for_a_longest_of_1": {"B#1": "0.13 0.39 0.25", "N#2": "0.44 -0.49 0.01", "N#3": "-0.13 -0.09 -0.32", "N#4": "-0.17 0.11 -0.20", "N#5": "0.81 0.59 0.02", "Ti#6": "0.02 0.10 0.02", "Si#7": "-0.25 -0.20 -0.20", "Si#8": "-0.25 -0.18 0.17"}, "changes_of_bonds_with_those_moves": {"B#1–N#2": 0.74, "B#1–N#3": -0.73, "B#1–N#4": 0.24, "B#1–N#5": -0.64}, "isotopes_in_r²SCAN": [{"change": "¹⁰B in place of ¹¹B at B#1", "wavenumber_cm⁻¹": 795, "shift_cm⁻¹": 1.7}, {"change": "¹⁵N in place of ¹⁴N at N#5", "wavenumber_cm⁻¹": 785, "shift_cm⁻¹": -8.6}], "by_method_cm⁻¹": {"r²SCAN": 794, "HSE06": 801, "PBEsol": 791, "RPBE": 795}, "methods'_range_as_%_of_their_mean": 1.2}, {"r²SCAN_wavenumber_cm⁻¹": 791, "degeneracy": 1, "lies": "in the gap between the host's phonon bands, from 735 to 854 cm⁻¹", "shares_of_its_kinetic_energy": {"N#4": 0.27, "N#3": 0.25, "B#1": 0.14, "N#5": 0.04}, "moves_for_a_longest_of_1": {"B#1": "-0.04 -0.10 0.80", "N#2": "-0.16 0.15 0.02", "N#3": "0.10 -0.33 -0.90", "N#4": "0.00 0.33 -0.94", "N#5": "-0.29 -0.21 0.06", "Si#7": "0.09 0.06 0.04", "Si#8": "0.08 0.04 -0.09"}, "changes_of_bonds_with_those_moves": {"B#1–N#2": -0.24, "B#1–N#3": -1.56, "B#1–N#4": 1.71, "B#1–N#5": 0.26}, "isotopes_in_r²SCAN": [{"change": "¹⁰B in place of ¹¹B at B#1", "wavenumber_cm⁻¹": 800, "shift_cm⁻¹": 8.4}], "by_method_cm⁻¹": {"r²SCAN": 791, "HSE06": 814, "PBEsol": 821, "RPBE": 822}, "methods'_range_as_%_of_their_mean": 3.8}, {"r²SCAN_wavenumber_cm⁻¹": 761, "degeneracy": 1, "lies": "in the gap between the host's phonon bands, from 735 to 854 cm⁻¹, but so near them that the longest longitudinal optical waves, which the cell lacks, may reach it", "motion": "It's mostly a motion of other atoms, with under a tenth of its kinetic energy on B#1.", "shares_of_its_kinetic_energy": {"N#2": 0.21, "N#4": 0.12, "N#3": 0.12, "N#5": 0.11, "Ti#6": 0.04, "Si#8": 0.04, "Si#7": 0.03}, "moves_for_a_longest_of_1": {"B#1": "0.10 0.27 0.07", "N#2": "0.19 -0.98 -0.02", "N#3": "-0.05 -0.36 -0.64", "N#4": "-0.04 -0.36 0.67", "N#5": "-0.65 -0.32 0.01", "Ti#6": "0.00 0.25 0.00", "Si#7": "0.18 0.12 0.12", "Si#8": "0.20 0.15 -0.14"}, "changes_of_bonds_with_those_moves": {"B#1–N#2": 0.76, "B#1–N#3": -0.94, "B#1–N#4": -0.84, "B#1–N#5": 0.96}, "by_method_cm⁻¹": {"r²SCAN": 761, "HSE06": 773, "PBEsol": 773, "RPBE": 775}, "methods'_range_as_%_of_their_mean": 1.8}], "light_atoms_in_r²SCAN": [{"atom": "B#1", "neighbours_Å": {"N#2": 1.565, "N#3": 1.605, "N#4": 1.606, "N#5": 1.67}, "principal_axes": [{"axis": "-0.08 0.15 0.99", "force_constant_eV/Å²": 21.7, "own_wavenumber_cm⁻¹": 732, "quartiles_cm⁻¹": [640, 740, 790]}, {"axis": "-0.50 0.85 -0.17", "force_constant_eV/Å²": 21.5, "own_wavenumber_cm⁻¹": 728, "quartiles_cm⁻¹": [710, 740, 740]}, {"axis": "0.86 0.51 0.00", "force_constant_eV/Å²": 15.2, "own_wavenumber_cm⁻¹": 612, "quartiles_cm⁻¹": [490, 630, 660]}]}], "bonds_by_method_Å": {"mean from B#1 to N#2, N#3 and N#4": {"r²SCAN": 1.592, "HSE06": 1.591, "PBEsol": 1.583, "RPBE": 1.586}}, "host_crystal": {"primitive_cell_Å": ["0.0000 0.0000 -2.9061", "3.8027 -6.5865 0.0000", "-7.6055 0.0000 0.0000"], "supercell_matrices": {"84 sites": [[2, 1, 0], [2, -1, -1], [-2, 0, -1]]}}, "run_times": ["r²SCAN relaxation, force constants and local modes, in VASP, in the small cell (84 atoms): 2,195 s on 16 vCPUs (AMD EPYC).", "HSE06 relaxation and displacements, in VASP, in the small cell (84 atoms): 1,864 s on 16 vCPUs (Intel Xeon).", "PBEsol relaxation and displacements, in VASP, in the small cell (84 atoms): 374 s on 16 vCPUs (AMD EPYC).", "RPBE relaxation and displacements, in VASP, in the small cell (84 atoms): 316 s on 16 vCPUs (AMD EPYC).", "r²SCAN single point at another spin, in VASP, in the small cell (84 atoms): 132 s on 16 vCPUs (AMD EPYC)."]}